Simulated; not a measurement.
{"formula": "La3PdSn3", "space_group": "C2/m", "property": "magnetic ground state among collinear orders", "method": {"name": "r²SCAN", "program": "dft", "known_error": "On metals with no moment on V to Ni or in an f shell in our tests, it told rightly whether a magnet has a net moment or is an antiferromagnet in 4 of 7, gave moments to 7 of 18 that have no magnetic order, and made weak magnets' moments several times too large. Its competing phases and elements may have used any of our builds. Put on one zero, their energies agreed within 0.13 meV per atom in nine of ten, but about one magnetic run in fifty ended in another state."}, "notes": ["The moments are spins alone, and a site's is that within a sphere whose radius is about 0.4 of its atom's shortest bond.", "A label such as La2 counts that element's sites, in the structure's order.", "The values with spin–orbit coupling rest on a further run, with no atom moved and the spins started along c. All the others leave it out.", "r²SCAN can give a metal moments that are too large, or that the real one lacks, and can choose the wrong order."], "caution": "Some of these results are doubtful; see the notes after them.", "structure": {"cell": {"a": 11.656, "b": 4.752, "c": 15.664, "beta": 110.34}, "sites": [["La", "4i", 0.0389, 0, 0.3858], ["La", "4i", 0.0991, 0, 0.9231], ["La", "4i", 0.2458, 0, 0.2345], ["Pd", "4i", 0.2496, 0, 0.609], ["Sn", "4i", 0.3598, 0, 0.4598], ["Sn", "4i", 0.3782, 0, 0.922], ["Sn", "4i", 0.4621, 0, 0.763]], "relaxed_in": "r²SCAN", "starting_structure": "a guess, made by putting other elements into a known structure and scaling its cell"}, "values": {"magnetic_order": "ferromagnetic", "kind_of_order_is_decided_in_this_method": false, "net_moment_μB_per_formula_unit": 0.71, "magnetisation_T": 0.041, "site_moments_μB": {"La2": 0.16, "La3": 0.07}, "spin_polarisation_at_fermi_level_percent": -55, "with_spin_orbit": {"sizes_of_spin_moments_μB": {"La": {"from": 0.02, "to": 0.15}}, "net_spin_moment_μB_per_formula_unit": 0.7}, "without_it_on_the_same_k_points": {"sizes_of_spin_moments_μB": {"La": {"from": 0.02, "to": 0.15}}, "net_spin_moment_μB_per_formula_unit": 0.7}, "list_of_orders": [{"order": "parallel spins", "energy_meV_per_magnetic_atom": 0}, {"order": "spins opposed in all of the La2–La2 pairs at 12.64 Å", "energy_meV_per_magnetic_atom": 0.2}, {"order": "no moments", "energy_meV_per_magnetic_atom": 31}]}, "ground_state": {"method": "r²SCAN", "program": "dft", "energy_above_hull_meV_per_atom": 14}, "notes_on_the_results": {"notes": ["By their coarse meshes of k-points, the list's energies can be several meV off.", "The polarisation is averaged over about 0.1 eV, and is negative since it favours the minority spin.", "The magnetic order is undecided, since the lowest states are too close to rank with confidence. One of them has opposed spins and no net moment, and the values are for another.", "This is the lowest state found from 13 collinear starts. The list's distances and energies, per magnetic atom, are from rougher runs with fewer k-points, on the structure relaxed from parallel spins. With the full k-points, and relaxed only where that promised a gain, the best other state lies 0.4 meV per magnetic atom higher. Most of the moment lies outside the spheres of the atoms that count as magnetic, so these energies aren't couplings between those atoms' spins. The atoms that count as magnetic here are 1/3 of the La."]}}